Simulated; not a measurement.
{"formula": "K6GaP5", "space_group": "Pmmn", "property": "band gap", "method": {"name": "HSE06, without phonons or spin–orbit coupling, but for the values that name the coupling", "program": "dft", "known_error": "In our tests on 27 semiconductors to which it gave under 1 eV, HSE06 missed the measured gap by 0.2 eV on average."}, "notes": ["Coordinates of k are in the reciprocal axes of the conventional cell."], "values": {"band_gap_eV": 0.73, "gap_type": "direct", "valence_top_at": "zone-boundary point k = (0, 0, 0.5)", "conduction_bottom_at": "zone-boundary point k = (0, 0, 0.5)", "least_direct_gap_eV": 0.73, "band_gap_with_spin_orbit_eV": 0.73}, "structure": {"origin_choice": 2, "cell": {"a": 5.187, "b": 13.184, "c": 10.054}, "sites": [["K", "2a", 0.25, 0.25, 0.1093], ["K", "2a", 0.25, 0.25, 0.776], ["K", "4e", 0.25, 0.103, 0.4512], ["K", "4e", 0.25, 0.5126, 0.8357], ["Ga", "2b", 0.25, 0.75, 0.4393], ["P", "2b", 0.25, 0.75, 0.663], ["P", "4e", 0.25, 0.6086, 0.3013], ["P", "4e", 0.25, 0.6612, 0.0911]], "relaxed_in": "r²SCAN+rVV10", "starting_structure": "a guess, made by putting other elements into another crystal's structure, and relaxing or resizing it with learned potentials"}, "ground_state": {"method": "r²SCAN+rVV10", "program": "dft", "energy_above_hull_meV_per_atom": 11, "band_gap_eV": 0.33, "magnetic_order": "none"}, "notes_on_the_results": {"notes": ["Spin–orbit coupling doesn't change the gap in r²SCAN on this structure, and so is taken not to change HSE06's."]}, "run_times": {"this_property": ["HSE06 single point with band energies (24 atoms, 20 k-points, bands at 6 k-points): 34 s on 32 vCPUs (Intel Xeon).", "r²SCAN single point (24 atoms, 16 k-points): 13 s on 4 vCPUs (Intel Xeon).", "r²SCAN single point (24 atoms, 60 k-points): 13 s on 16 vCPUs (Intel Xeon).", "r²SCAN single point with band energies (24 atoms, 36 k-points, bands at 69 k-points): 29 s on 16 vCPUs (Intel Xeon).", "r²SCAN single point with band energies (24 atoms, 36 k-points, bands at 4 k-points): 24 s on 4 vCPUs (Intel Xeon).", "r²SCAN+SOC single point with band energies (24 atoms, 30 k-points, with a search for the band edges over many further k-points): 35 s on 16 vCPUs (Intel Xeon).", "Together these used 41 vCPU-minutes.", "Of these, the runs added for a study of the band edges with spin–orbit coupling (methods run: r²SCAN, r²SCAN+SOC) used 23 vCPU-minutes.", "A calculation may also rest on runs that weren't added for it."]}}